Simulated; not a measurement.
{"formula": "La2PdSi3", "space_group": "Imm2", "property": "Bader charges", "method": {"name": "r²SCAN, with Bader's analysis of the density", "program": "our DFT code", "known_error": "In our tests on over 100 crystals, our DFT code's and VASP's mean charges of an element differed by 0.01 e in the median, and by about 0.3 e at most, in perchlorates, where our DFT code's match a calculation with all the electrons."}, "notes": ["Sites are numbered by element in the order of the structure's list, and are given only where an element's atoms differ by 0.05 e or more.", "A Bader charge is not an oxidation state: in a salt it's usually smaller, and in an alloy it also counts how the atoms share the space.", "Our own script averages the atoms' charges, and gives any maximum of the density on a bond between two like atoms of a non-metal or metalloid to those atoms.", "Electrons between the atoms, as in an electride, count as an atom's unless the density has a maximum there."], "values": {"mean_charges_e": {"La": 1.52, "Pd": -1.04, "Si": -0.66}, "charges_of_unlike_sites_e": {"La1": 1.54, "La2": 1.49, "Si1": -0.62, "Si2": -0.52, "Si3": -0.85}, "mean_basin_volumes_Å3": {"La": 22.0, "Pd": 23.2, "Si": 21.4}}, "structure": {"cell": {"a": 4.166, "b": 4.355, "c": 14.478}, "sites": [["La", "2a", 0, 0, 0], ["La", "2b", 0, 0.5, 0.2532], ["Pd", "2a", 0, 0, 0.5849], ["Si", "2a", 0, 0, 0.4181], ["Si", "2b", 0, 0.5, 0.6675], ["Si", "2b", 0, 0.5, 0.8313]], "relaxed_in": "r²SCAN", "starting_structure": "a guess, made by putting other elements into another crystal's structure, and relaxing or resizing it with learned potentials"}, "ground_state": {"method": "r²SCAN", "program": "our DFT code", "energy_above_hull_meV_per_atom": 46, "magnetic_order": "none"}, "notes_on_the_results": {"notes": ["The remaining notes are on the crystal's structure and ground state.", "The crystal lies 46 meV per atom above another structure of this formula, one built by analogy with a form of Tb₂PdSi₃, in space group P6/mmm."]}, "run_times": {"this_property": ["Our DFT code, r²SCAN single point with Bader charges (6 atoms, 720 k-points): 24 s on 4 vCPUs (AMD EPYC)."]}}